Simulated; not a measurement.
{"formula": "SrCuSn", "space_group": "P-6m2", "property": "plasma frequency and Fermi velocity", "method": {"name": "r²SCAN", "program": "The DFT code and BoltzTraP2 26.3.1", "known_error": "In our tests on 28 metals, its plasma frequencies missed the measured ones by 13% in the median and were mostly too high, most of all in the magnets Fe and FeSn, at 1.7 and 2.6 times the measured."}, "notes": ["BoltzTraP2 interpolated the bands from 192 irreducible k-points. The sums over the Fermi surface are at 300 K, without spin–orbit coupling. The plasma frequency is Drude's, unscreened. All electrons are taken to have one mean free path λ, which isn't calculated. Correlations that make electrons heavier are left out."], "structure": {"cell": {"a": 4.581, "c": 4.344}, "sites": [["Sr", "1a", 0, 0, 0], ["Cu", "1d", "1/3", "2/3", 0.5], ["Sn", "1f", "2/3", "1/3", 0.5]], "relaxed_in": "r²SCAN", "starting_structure": "a guess, made by putting other elements into a known structure and scaling its cell"}, "values": {"plasma_frequency_eV": 4.59, "rms_fermi_velocity_1e5_m_per_s": 7.13, "resistivity_times_mean_free_path_1e-16_ohm_m2": 17.3, "lowest_plasma_frequency_eV": 4.17, "highest_plasma_frequency_eV": 5.33, "resistivity_times_mean_free_path_along_best_axis_1e-16_ohm_m2": 12.4, "resistivity_times_mean_free_path_along_worst_axis_1e-16_ohm_m2": 21.5}, "ground_state": {"method": "r²SCAN", "program": "dft", "energy_above_hull_meV_per_atom": 83, "magnetic_order": "none"}, "notes_on_the_results": {"notes": ["The plasma frequency is 4.17 eV in the ab plane and 5.33 along c, with a root mean square of 4.59. On their own k-mesh, these sums have 0.42 states per eV and atom at the Fermi level.", "The resistivity times λ is 21.5 × 10⁻¹⁶ Ω m² in the ab plane and 12.4 along c, with a harmonic mean of 17.3."]}, "run_times": {"this_property": ["r²SCAN single point with band energies, 3 runs (3 atoms, 9×9×9 k-mesh): from 8 s (bands at 84 k-points) to 11 s (bands at 320 k-points) on 4 vCPUs (AMD EPYC), summing to 27 s.", "BoltzTraP2, band interpolation and Boltzmann transport, 2 runs (3 atoms, 4 bands): 8 s (84 irreducible k-points) and 8 s (192 irreducible k-points) on 4 vCPUs (AMD EPYC).", "Together these used 2.9 vCPU-minutes."]}}